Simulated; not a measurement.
{"series": "Pairs of Ag on a site of Zn with a defect on a site of S in zinc-blende ZnS, at the charge +1", "what_changes": "the partner", "about": "These values are gathered from the members' own records, and the series may have further members that aren't given here. A pair of members is compared in the methods that have both. The methods disagree on it if two put it in opposite orders, each by more than any stated margin, and it's otherwise too close to tell if one is within that margin. Signs are counted likewise. A percentage is null where the mean size is within the margin. Agreement between methods doesn't show that they're right.", "quantities": [{"quantity": "the relaxation volume with the Fermi level tied to the conduction band's edge, in Å³", "methods_and_checks": ["Plane-wave PAW DFT, from supercells' stresses, with each method on its own lattice. Against measurements, and as a share of their mean size, HSE06 missed the volumes of 12 dopants in Si, Ge, GaAs and diamond by 20% on average, the pressure shifts of 16 levels in Si, Ge, GaAs and InP by 19%, and the traceless dipoles of 6 defects in Si and diamond by 26%, with every clear sign right. Most of those levels' shifts are largely the band's own. No other host was checked, and so no oxide or nitride."], "members": [{"member": "Cl on a site of S", "HSE06": 24.3, "DD-r²SCAN": 23.5, "r²SCAN": 23.0}, {"member": "a vacancy of S", "HSE06": 31.9, "DD-r²SCAN": 30.9, "r²SCAN": 30.5}], "agreement": {"margin": 0.7, "all methods": {"on_each_member's_sign": {"agree": 2, "disagree": 0}, "on_each_pair's_order": {"agree": 1, "disagree": 0}}, "DD-r²SCAN against HSE06": {"on_each_member's_sign": {"agree": 2, "disagree": 0}, "on_each_pair's_order": {"agree": 1, "disagree": 0}, "mean_difference": -0.9, "mean_absolute_difference_as_percent_of_the_mean_size": 3.2, "mean_absolute_difference_in_changes_between_members_as_percent_of_their_mean_size": 2.6}, "r²SCAN against HSE06": {"on_each_member's_sign": {"agree": 2, "disagree": 0}, "on_each_pair's_order": {"agree": 1, "disagree": 0}, "mean_difference": -1.35, "mean_absolute_difference_as_percent_of_the_mean_size": 4.8, "mean_absolute_difference_in_changes_between_members_as_percent_of_their_mean_size": 1.3}}}]}